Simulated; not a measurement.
{"material": "6H SiC(0001)B on Imma MgB₇(001)", "family": "junctions of semiconductors and insulators", "design": {"substrate": "MgB7", "film": "SiC 6H", "fit": 1}, "method": "One abrupt interface between two stoichiometric slabs in vacuum, at 0 K, with the film strained to the substrate. Indices are on the axes of each space group's standard setting. Each crystal was relaxed beforehand in r²SCAN+rVV10 in VASP. The learned potential PET-MAD ranked its faces and endings, and with D3 chose the arrangement, and but for magnetic metals and some other magnets set the film's thinning and inner displacements and each slab's far face, which DFT holds as they are. r²SCAN+rVV10 in our DFT code (PAW, 480 eV, dipole correction) relaxed up to 6 Å on each side of the interface, and the same atoms of each slab alone, for up to three pairs of endings. The values are those of the pair with the highest work of separation less the cost of its two cuts, which is the potential's less what the bare slabs gain in DFT. Band edges are those of the unstrained bulk crystals in HSE06, plus any spin–orbit shift from r²SCAN in VASP, lined up by the atoms' potentials in each slab's middle, and followed to the interface along any field there.", "check_against_measurements": {"summary": "The valence offsets were compared with published measurements on 103 pairs, whatever face was measured, and the conduction offsets on 40, many of them derived from measured gaps. They were 0.91 and 0.93 eV off (root mean square). Half of the valence offsets were within 0.38 eV, but 19 missed by over 1 eV, and the worst by 3.9 eV. Sorted afterwards, those with a face that is said to be made neutral by a partly filled plane, or with a warning of a field, did no better than predicting no change, and those with a gap of over 6 eV were about 1.2 eV off. The work and the dipole are unchecked. About a fifth of the library was added after this comparison: most of its magnets, ordered alloys and semimetals, every crystal of over 24 atoms, and those with Pr, Nd or a noble gas.", "properties": {"valence offset": {"bar": "missed, with a mean error in a change of 0.92 eV, against a bar of 0.35 and 1.76 for predicting no change", "least_change_taken_as_resolved": "0.95 eV"}, "conduction offset": {"bar": "missed, with a mean error in a change of 0.70 eV, against a bar of 0.35 and 1.42 for predicting no change", "least_change_taken_as_resolved": "0.95 eV"}}}, "known_limit": "Our DFT code often warns that a k-mesh, which is shifted off Γ, lacks the crystal's symmetry. For 107 bulk crystals with that warning, the HSE06 gaps were within 0.1 eV of VASP's. Its effect on the slabs is untested.", "warnings": ["Only those faces of MgB₇ that have small cells were tried, so it may have one of lower energy.", "Nothing tests how far the two crystals would react in time, or whether this interface could be grown. Other faces, endings or oxygen contents can give very different values."], "caution": "Some of these results are doubtful; see the notes after them.", "substrate": {"formula": "MgB7", "space_group": "Imma", "lattice_lengths_A": [5.954, 10.416, 8.092], "face": "(001)", "cells_in_the_ending": 1, "outer_planes_before_relaxing": "Mg, B₆ at 0.7 Å, MgB₂ at 1.0 Å, B₆ at 1.7 Å (the cut goes through a plane of Mg₂, and leaves it partly filled, with Mg)", "on_the_relaxed_bare_face": "each element's outermost atom lies at a depth of 0.0 Å for Mg and 0.8 Å for B", "hse06_gap_eV": 2.15, "r2scan_rvv10_gap_without_spin_orbit_coupling_eV": 1.67, "spin_orbit_coupling_included": false, "bare_ionisation_energy_eV": 5.5, "bare_electron_affinity_eV": 3.35}, "film": {"formula": "SiC", "space_group": "P6_3mc (6H)", "lattice_lengths_A": [3.074, 3.074, 15.086], "face": "(0001)B", "cells_in_the_ending": 4, "outer_planes_before_relaxing": "C₃, Si₄ at 0.6 Å, C₄ at 2.5 Å", "on_the_relaxed_bare_face": "each element's outermost atom lies at a depth of 0.0 Å for C and 0.5 Å for Si", "note": "The lattice lengths are the unstrained crystal's, and the bare levels the strained film's.", "hse06_gap_eV": 2.91, "r2scan_rvv10_gap_without_spin_orbit_coupling_eV": 2.36, "spin_orbit_coupling_included": false, "bare_ionisation_energy_eV": 6.73, "bare_electron_affinity_eV": 3.81}, "fit": "8 cells of SiC(0001)B on 1 of MgB₇(001), with [11-20] along [100], in 62.0 Å² and 272 atoms; the film is strained by −2.2% and −3.2% in the plane and +0.6% along its normal", "values": {"valence_offset_eV": -0.21, "conduction_offset_eV": 0.55, "work_of_separation_J_per_m2": 4.72, "shortest_distance_across_A": 1.59, "interface_dipole_eV": 1.01, "alignment": "straddling (type I), with the lower conduction edge in MgB₇ and the higher valence edge in MgB₇"}, "standard_errors": {}, "definitions": {"valence_offset_eV": "The film's valence edge less the substrate's.", "conduction_offset_eV": "The film's conduction edge less the substrate's.", "work_of_separation_J_per_m2": "The energy to part the interface into two relaxed slabs, with the film still strained.", "shortest_distance_across_A": "The shortest distance between an atom of the substrate and one of the film.", "interface_dipole_eV": "How far joining raises the film's levels against the substrate's, from where a common vacuum level puts them."}, "search": ["the learned potential PET-MAD, with D3's dispersion, relaxed 30 placings of 3 pairs of endings, and has a work of separation of 4.56 J/m² for this one", "MgB₇ ends, before relaxing and in one cell of its face, in Mg, B₆ at 0.7 Å, MgB₂ at 1.0 Å, B₆ at 1.7 Å (the cut goes through a plane of Mg₂, and leaves it partly filled, with Mg)", "SiC(0001)B is made neutral by a partly filled outer plane, and ends, before relaxing and in 4 cells of its face, in C₃, Si₄ at 0.6 Å, C₄ at 2.5 Å"], "other_endings": ["in the same DFT with SiC ending in Si, C₄ at 1.9 Å, Si₄ at 2.5 Å, which ranks 1.49 J/m² behind: valence offset −0.37 eV, conduction offset +0.39 eV, dipole −0.40 eV and work of separation 3.16 J/m², with a bare ionisation energy of 5.48 eV for SiC and C–B nearest across (its joined cell's furthest atom, of Si, moved 3.66 Å; less sure, for states deep in a bare slab's gap, a rearranged joined cell and a rearranged bare slab)", "in the same DFT with SiC ending in Si, C₄ at 1.9 Å, Si₄ at 2.5 Å, which ranks 1.56 J/m² behind: valence offset −0.33 eV, conduction offset +0.43 eV, dipole −0.41 eV and work of separation 3.15 J/m², with a bare ionisation energy of 5.43 eV for SiC and C–B nearest across (its joined cell's furthest atom, of Si, moved 3.66 Å; less sure, for states deep in a bare slab's gap, a rearranged joined cell and a rearranged bare slab)"], "bonding": "shortest distance across 1.59 Å (C–B, the film's atom first); contacts within 1.17 times their covalent radii and 0.7 Å of both atoms' shortest: C–B 9.7 per nm² at 1.59–1.75 Å, C–Mg 4.8 per nm² at 2.27–2.32 Å, Si–Mg 6.4 per nm² at 2.37–2.90 Å", "structure": {"cell_A": [[5.954, 0.0, 0.0], [0.0, 10.416, 0.0], [0.0, 0.0, 53.76]], "symbols": "Mg B B B B B B Mg B B B B B B B B B B B B B B B B Mg B B B B B B Mg Mg B B B B B B Mg B B B B B B B B B B B B B B B B Mg B B B B B B Mg Mg B B B B B B Mg B B B B B B B B B B B B B B B B Mg B B B B B B Mg Mg B B B B B B Mg B B B B B B B B B B B B B B B B Mg B B B B B B Mg C Si Si Si Si C C C C Si Si Si Si C C C C Si Si Si Si C C C C Si Si Si Si C C C C Si Si Si Si C C C C Si Si Si Si C C C C Si Si Si Si C C C C Si Si Si Si C C C C Si Si Si Si C C C C Si Si Si Si C C C C Si Si Si Si C C C C Si Si Si Si C C C C Si Si Si Si C C C C Si Si Si Si C C C C Si Si Si Si C C C C Si Si Si Si C C C C Si Si Si Si C C C C Si Si Si Si C C C", "substrate_atoms": 128, "positions_from_the_learned_potential_A": [[4.22, 2.6, 7.33], [2.98, 0.79, 7.93], [2.97, 4.41, 7.93], [2.13, 9.78, 8.09], [3.81, 5.86, 8.09], [3.81, 9.76, 8.09], [2.13, 5.84, 8.1], [0.07, 7.79, 8.19], [0.02, 3.44, 8.56], [0.02, 1.77, 8.56], [4.51, 0.82, 8.86], [1.46, 4.35, 8.84], [1.46, 0.85, 8.84], [4.5, 4.39, 8.86], [2.97, 8.66, 9.17], [2.97, 6.96, 9.17], [2.97, 1.75, 9.45], [2.97, 3.46, 9.45], [1.46, 9.61, 9.68], [4.49, 6.02, 9.68], [4.49, 9.6, 9.68], [1.46, 6.01, 9.68], [5.95, 6.73, 10.25], [5.95, 8.89, 10.25], [0.05, 2.6, 10.7], [3.9, 0.68, 10.59], [2.05, 4.53, 10.58], [2.05, 0.68, 10.58], [3.9, 4.53, 10.59], [2.98, 9.58, 10.73], [2.98, 6.04, 10.73], [1.5, 7.81, 11.33], [4.46, 7.81, 11.34], [0.0, 6.07, 11.92], [5.95, 9.55, 11.92], [5.01, 4.54, 12.02], [0.94, 0.66, 12.02], [0.94, 4.55, 12.02], [5.01, 0.66, 12.02], [2.98, 2.6, 12.24], [2.98, 8.94, 12.41], [2.98, 6.68, 12.41], [1.47, 6.02, 12.98], [4.48, 9.6, 12.98], [4.48, 6.02, 12.98], [1.47, 9.6, 12.98], [0.0, 3.48, 13.14], [5.95, 1.73, 13.14], [0.0, 6.94, 13.54], [0.0, 8.68, 13.54], [4.48, 4.39, 13.7], [1.47, 0.81, 13.7], [1.47, 4.39, 13.7], [4.48, 0.81, 13.7], [2.98, 1.48, 14.27], [2.98, 3.73, 14.27], [2.98, 7.81, 14.44], [0.93, 5.87, 14.66], [5.03, 9.75, 14.66], [5.03, 5.87, 14.66], [0.93, 9.75, 14.66], [0.0, 4.35, 14.77], [5.95, 0.86, 14.77], [4.47, 2.6, 15.36], [1.49, 2.6, 15.36], [2.98, 0.86, 15.96], [2.98, 4.35, 15.96], [2.05, 9.75, 16.06], [3.9, 5.87, 16.06], [3.9, 9.75, 16.06], [2.05, 5.87, 16.06], [5.95, 7.81, 16.29], [0.0, 3.73, 16.45], [0.0, 1.48, 16.45], [4.45, 0.81, 17.03], [1.51, 4.39, 17.03], [1.51, 0.81, 17.03], [4.45, 4.39, 17.03], [2.98, 8.68, 17.19], [2.98, 6.94, 17.19], [2.98, 1.73, 17.58], [2.98, 3.48, 17.58], [1.51, 9.6, 17.75], [4.45, 6.02, 17.75], [4.45, 9.6, 17.75], [1.51, 6.02, 17.75], [0.0, 6.68, 18.32], [5.95, 8.94, 18.32], [0.2, 2.59, 18.48], [3.9, 0.68, 18.69], [2.07, 4.53, 18.72], [2.04, 0.68, 18.72], [3.93, 4.53, 18.71], [2.96, 9.56, 18.81], [2.99, 6.06, 18.8], [1.48, 7.82, 19.38], [4.45, 7.83, 19.36], [0.03, 6.07, 20.0], [5.92, 9.58, 19.99], [5.07, 4.54, 20.16], [0.91, 0.67, 20.15], [1.0, 4.55, 20.15], [4.98, 0.69, 20.07], [3.24, 2.7, 20.42], [2.93, 8.9, 20.49], [3.0, 6.72, 20.45], [1.52, 6.07, 21.01], [4.41, 9.61, 20.98], [4.51, 6.01, 21.07], [1.41, 9.58, 21.12], [0.07, 3.52, 21.29], [5.9, 1.75, 21.24], [5.95, 6.99, 21.59], [5.87, 8.7, 21.57], [4.57, 4.4, 21.88], [1.38, 0.75, 21.88], [1.61, 4.49, 21.85], [4.33, 0.8, 21.72], [2.94, 1.52, 22.41], [3.15, 3.59, 22.57], [3.41, 7.68, 22.42], [1.07, 6.08, 22.66], [4.85, 9.71, 22.63], [5.07, 5.9, 22.76], [0.67, 9.77, 22.77], [0.18, 4.55, 22.89], [5.68, 0.86, 22.77], [1.16, 2.57, 23.06], [5.21, 3.28, 46.43], [5.21, 4.82, 45.29], [3.88, 2.51, 45.28], [2.23, 5.02, 44.71], [0.58, 2.51, 45.29], [2.23, 1.54, 44.94], [3.72, 4.15, 44.4], [5.21, 1.54, 44.41], [0.74, 4.15, 44.4], [2.23, 1.54, 42.73], [3.73, 4.14, 42.54], [5.21, 1.55, 42.55], [0.74, 4.14, 42.55], [0.72, 5.89, 41.97], [5.21, 3.27, 41.92], [3.74, 5.89, 41.97], [2.23, 3.25, 41.97], [0.74, 5.88, 40.06], [5.21, 3.27, 40.06], [3.72, 5.88, 40.06], [2.23, 3.27, 40.06], [2.23, 1.54, 39.41], [3.72, 4.15, 39.41], [5.21, 1.54, 39.41], [0.74, 4.15, 39.41], [2.23, 1.55, 37.53], [3.72, 4.15, 37.53], [5.21, 1.55, 37.53], [0.74, 4.15, 37.53], [5.21, 5.02, 36.88], [3.72, 2.42, 36.88], [2.23, 5.02, 36.88], [0.74, 2.42, 36.88], [5.21, 5.02, 35.01], [3.72, 2.42, 35.01], [2.23, 5.02, 35.01], [0.74, 2.42, 35.01], [0.74, 5.9, 34.36], [5.21, 3.29, 34.36], [3.72, 5.9, 34.36], [2.23, 3.29, 34.36], [0.74, 5.89, 32.47], [5.21, 3.29, 32.47], [3.72, 5.89, 32.47], [2.23, 3.29, 32.47], [5.21, 5.02, 31.82], [3.72, 2.42, 31.82], [2.23, 5.02, 31.82], [0.74, 2.42, 31.82], [5.21, 5.02, 29.94], [3.72, 2.41, 29.94], [2.23, 5.02, 29.94], [0.74, 2.41, 29.94], [2.24, 1.54, 29.32], [3.72, 4.16, 29.29], [5.2, 1.54, 29.29], [0.73, 4.15, 29.33], [2.25, 1.52, 27.47], [3.7, 4.17, 27.42], [5.16, 1.51, 27.42], [0.66, 4.15, 27.48], [0.75, 5.88, 26.84], [5.14, 3.23, 26.8], [3.75, 5.87, 26.59], [2.17, 3.29, 26.94], [0.58, 6.05, 25.01], [4.99, 3.18, 24.93], [3.62, 5.67, 24.51], [1.97, 3.26, 25.18], [3.4, 3.85, 24.22], [5.39, 1.48, 24.23], [0.44, 4.23, 24.44], [2.23, 8.48, 46.43], [2.23, 10.03, 45.29], [0.9, 7.72, 45.28], [5.21, 10.23, 44.71], [3.56, 7.72, 45.29], [5.21, 6.75, 44.94], [0.74, 9.36, 44.4], [2.23, 6.75, 44.41], [3.72, 9.36, 44.4], [5.21, 6.75, 42.73], [0.75, 9.35, 42.54], [2.23, 6.76, 42.55], [3.71, 9.35, 42.55], [3.7, 0.68, 41.97], [2.23, 8.48, 41.92], [0.76, 0.68, 41.97], [5.21, 8.46, 41.97], [3.72, 0.67, 40.06], [2.23, 8.48, 40.06], [0.74, 0.67, 40.06], [5.21, 8.48, 40.06], [5.21, 6.75, 39.41], [0.74, 9.35, 39.41], [2.23, 6.75, 39.41], [3.72, 9.35, 39.41], [5.21, 6.75, 37.53], [0.74, 9.36, 37.53], [2.23, 6.75, 37.53], [3.72, 9.36, 37.53], [2.23, 10.23, 36.88], [0.74, 7.63, 36.88], [5.21, 10.23, 36.88], [3.72, 7.63, 36.88], [2.23, 10.23, 35.01], [0.74, 7.63, 35.01], [5.21, 10.23, 35.01], [3.72, 7.63, 35.01], [3.72, 0.69, 34.36], [2.23, 8.5, 34.36], [0.74, 0.69, 34.36], [5.21, 8.5, 34.36], [3.72, 0.69, 32.47], [2.23, 8.5, 32.47], [0.74, 0.69, 32.47], [5.21, 8.5, 32.47], [2.23, 10.23, 31.82], [0.74, 7.62, 31.82], [5.21, 10.23, 31.82], [3.72, 7.62, 31.82], [2.23, 10.23, 29.94], [0.74, 7.62, 29.94], [5.21, 10.23, 29.94], [3.72, 7.62, 29.94], [5.2, 6.75, 29.29], [0.76, 9.34, 29.3], [2.24, 6.75, 29.27], [3.72, 9.36, 29.26], [5.19, 6.75, 27.41], [0.8, 9.32, 27.43], [2.28, 6.73, 27.37], [3.74, 9.37, 27.36], [3.68, 0.67, 26.63], [2.29, 8.44, 26.68], [0.75, 0.66, 26.9], [5.25, 8.5, 26.8], [3.75, 0.62, 24.56], [2.38, 8.43, 24.76], [0.91, 0.78, 25.1], [5.52, 8.41, 24.97], [1.02, 9.49, 24.29], [2.06, 6.65, 24.0], [4.05, 9.18, 24.04]], "relaxed_positions_A": [[4.22, 2.6, 7.33], [2.98, 0.79, 7.93], [2.97, 4.41, 7.93], [2.13, 9.78, 8.09], [3.81, 5.86, 8.09], [3.81, 9.76, 8.09], [2.13, 5.84, 8.1], [0.07, 7.79, 8.19], [0.02, 3.44, 8.56], [0.02, 1.77, 8.56], [4.51, 0.82, 8.86], [1.46, 4.35, 8.84], [1.46, 0.85, 8.84], [4.5, 4.39, 8.86], [2.97, 8.66, 9.17], [2.97, 6.96, 9.17], [2.97, 1.75, 9.45], [2.97, 3.46, 9.45], [1.46, 9.61, 9.68], [4.49, 6.02, 9.68], [4.49, 9.6, 9.68], [1.46, 6.01, 9.68], [5.95, 6.73, 10.25], [5.95, 8.89, 10.25], [0.05, 2.6, 10.7], [3.9, 0.68, 10.59], [2.05, 4.53, 10.58], [2.05, 0.68, 10.58], [3.9, 4.53, 10.59], [2.98, 9.58, 10.73], [2.98, 6.04, 10.73], [1.5, 7.81, 11.33], [4.46, 7.81, 11.34], [0.0, 6.07, 11.92], [5.95, 9.55, 11.92], [5.01, 4.54, 12.02], [0.94, 0.66, 12.02], [0.94, 4.55, 12.02], [5.01, 0.66, 12.02], [2.98, 2.6, 12.24], [2.98, 8.94, 12.41], [2.98, 6.68, 12.41], [1.47, 6.02, 12.98], [4.48, 9.6, 12.98], [4.48, 6.02, 12.98], [1.47, 9.6, 12.98], [0.0, 3.48, 13.14], [5.95, 1.73, 13.14], [0.0, 6.94, 13.54], [0.0, 8.68, 13.54], [4.48, 4.39, 13.7], [1.47, 0.81, 13.7], [1.47, 4.39, 13.7], [4.48, 0.81, 13.7], [2.98, 1.48, 14.27], [2.98, 3.73, 14.27], [2.98, 7.81, 14.44], [0.93, 5.87, 14.66], [5.03, 9.75, 14.66], [5.03, 5.87, 14.66], [0.93, 9.75, 14.66], [0.0, 4.35, 14.77], [5.95, 0.86, 14.77], [4.47, 2.6, 15.36], [1.49, 2.6, 15.36], [2.98, 0.86, 15.96], [2.98, 4.35, 15.96], [2.05, 9.75, 16.06], [3.9, 5.87, 16.06], [3.9, 9.75, 16.06], [2.05, 5.87, 16.06], [5.95, 7.81, 16.29], [0.0, 3.73, 16.45], [0.0, 1.48, 16.45], [4.45, 0.81, 17.03], [1.51, 4.39, 17.03], [1.51, 0.81, 17.03], [4.45, 4.39, 17.03], [2.98, 8.68, 17.19], [2.98, 6.94, 17.19], [2.98, 1.73, 17.58], [2.98, 3.48, 17.58], [1.51, 9.6, 17.75], [4.45, 6.02, 17.75], [4.45, 9.6, 17.75], [1.51, 6.02, 17.75], [0.0, 6.68, 18.32], [5.95, 8.94, 18.32], [0.17, 2.59, 18.48], [3.9, 0.67, 18.69], [2.07, 4.54, 18.72], [2.04, 0.67, 18.73], [3.92, 4.54, 18.71], [2.96, 9.56, 18.81], [2.99, 6.07, 18.8], [1.48, 7.82, 19.39], [4.46, 7.83, 19.39], [0.02, 6.07, 20.01], [5.93, 9.58, 20.0], [5.07, 4.54, 20.17], [0.91, 0.67, 20.16], [0.99, 4.54, 20.16], [4.99, 0.7, 20.09], [3.22, 2.68, 20.41], [2.93, 8.94, 20.48], [3.0, 6.69, 20.45], [1.52, 6.07, 21.03], [4.41, 9.62, 20.99], [4.51, 6.0, 21.08], [1.42, 9.59, 21.14], [0.06, 3.51, 21.3], [5.9, 1.75, 21.26], [5.95, 6.98, 21.6], [5.88, 8.7, 21.59], [4.57, 4.38, 21.9], [1.41, 0.76, 21.9], [1.62, 4.49, 21.87], [4.33, 0.81, 21.73], [2.96, 1.52, 22.44], [3.15, 3.58, 22.58], [3.33, 7.71, 22.4], [1.08, 6.07, 22.69], [4.85, 9.72, 22.65], [5.06, 5.89, 22.77], [0.67, 9.78, 22.8], [0.18, 4.55, 22.91], [5.68, 0.87, 22.8], [1.16, 2.57, 23.1], [5.21, 3.29, 46.49], [5.21, 4.83, 45.34], [3.88, 2.52, 45.33], [2.23, 5.04, 44.76], [0.58, 2.52, 45.34], [2.23, 1.55, 45.0], [3.72, 4.16, 44.45], [5.21, 1.55, 44.46], [0.75, 4.16, 44.46], [2.23, 1.55, 42.78], [3.73, 4.15, 42.6], [5.21, 1.56, 42.6], [0.74, 4.15, 42.6], [0.72, 5.9, 42.02], [5.21, 3.28, 41.97], [3.74, 5.9, 42.02], [2.23, 3.26, 42.02], [0.74, 5.89, 40.12], [5.21, 3.29, 40.12], [3.72, 5.89, 40.12], [2.23, 3.29, 40.12], [2.23, 1.55, 39.46], [3.72, 4.16, 39.46], [5.21, 1.55, 39.46], [0.74, 4.16, 39.46], [2.23, 1.56, 37.58], [3.72, 4.16, 37.58], [5.21, 1.56, 37.58], [0.74, 4.16, 37.58], [5.21, 5.03, 36.94], [3.72, 2.43, 36.94], [2.23, 5.03, 36.94], [0.74, 2.43, 36.94], [5.21, 5.04, 35.06], [3.72, 2.43, 35.06], [2.23, 5.04, 35.06], [0.74, 2.43, 35.06], [0.74, 5.91, 34.41], [5.21, 3.31, 34.41], [3.72, 5.91, 34.41], [2.23, 3.31, 34.41], [0.74, 5.91, 32.52], [5.21, 3.3, 32.52], [3.72, 5.91, 32.52], [2.23, 3.3, 32.52], [5.21, 5.03, 31.87], [3.72, 2.43, 31.87], [2.23, 5.03, 31.87], [0.74, 2.43, 31.87], [5.21, 5.03, 29.99], [3.72, 2.43, 29.99], [2.23, 5.03, 29.99], [0.74, 2.43, 29.99], [2.24, 1.55, 29.37], [3.72, 4.17, 29.34], [5.2, 1.55, 29.35], [0.72, 4.16, 29.38], [2.25, 1.54, 27.51], [3.7, 4.19, 27.46], [5.17, 1.52, 27.46], [0.66, 4.17, 27.53], [0.75, 5.9, 26.89], [5.14, 3.25, 26.85], [3.75, 5.88, 26.64], [2.17, 3.31, 26.99], [0.58, 6.06, 25.06], [4.99, 3.19, 24.97], [3.61, 5.67, 24.52], [1.96, 3.29, 25.22], [3.39, 3.84, 24.25], [5.39, 1.49, 24.28], [0.44, 4.23, 24.48], [2.23, 8.5, 46.49], [2.23, 10.04, 45.34], [0.91, 7.73, 45.33], [5.21, 10.24, 44.76], [3.56, 7.73, 45.34], [5.21, 6.76, 45.0], [0.74, 9.37, 44.45], [2.23, 6.76, 44.46], [3.72, 9.37, 44.46], [5.21, 6.76, 42.78], [0.75, 9.36, 42.6], [2.23, 6.77, 42.6], [3.71, 9.36, 42.6], [3.7, 0.69, 42.02], [2.23, 8.49, 41.97], [0.76, 0.69, 42.02], [5.21, 8.47, 42.02], [3.72, 0.68, 40.12], [2.23, 8.49, 40.12], [0.74, 0.68, 40.12], [5.21, 8.49, 40.12], [5.21, 6.76, 39.46], [0.74, 9.37, 39.46], [2.23, 6.76, 39.46], [3.72, 9.37, 39.46], [5.21, 6.77, 37.58], [0.74, 9.37, 37.58], [2.23, 6.77, 37.58], [3.72, 9.37, 37.58], [2.23, 10.24, 36.94], [0.74, 7.64, 36.94], [5.21, 10.24, 36.94], [3.72, 7.64, 36.94], [2.23, 10.24, 35.06], [0.74, 7.64, 35.06], [5.21, 10.24, 35.06], [3.72, 7.64, 35.06], [3.72, 0.7, 34.41], [2.23, 8.51, 34.41], [0.74, 0.7, 34.41], [5.21, 8.51, 34.41], [3.72, 0.7, 32.52], [2.23, 8.51, 32.52], [0.74, 0.7, 32.52], [5.21, 8.51, 32.52], [2.23, 10.24, 31.87], [0.74, 7.64, 31.87], [5.21, 10.24, 31.87], [3.72, 7.64, 31.87], [2.23, 10.24, 29.99], [0.74, 7.63, 29.99], [5.21, 10.24, 29.99], [3.72, 7.63, 29.99], [5.2, 6.76, 29.34], [0.76, 9.36, 29.35], [2.24, 6.76, 29.32], [3.72, 9.37, 29.32], [5.19, 6.77, 27.45], [0.8, 9.34, 27.47], [2.28, 6.75, 27.41], [3.74, 9.38, 27.4], [3.69, 0.69, 26.69], [2.3, 8.46, 26.72], [0.75, 0.68, 26.94], [5.26, 8.51, 26.84], [3.76, 0.63, 24.59], [2.39, 8.44, 24.79], [0.92, 0.8, 25.13], [5.52, 8.42, 25.0], [1.02, 9.5, 24.32], [2.05, 6.66, 24.02], [4.05, 9.17, 24.05]], "largest_force_eV_per_A": 0.069}, "notes_on_the_results": {"warnings": ["Alone, the slab of MgB₇ has states deep in its gap, as a face that isn't fully reconstructed does. Its bare levels, the dipole and the work may therefore be far from a real surface's, and so may the line-up where the crystals hardly bond.", "Alone, the slab of SiC carries a field, by which its bare levels were moved 0.77 eV.", "Alone, the slab of SiC has states deep in its gap, as a face that isn't fully reconstructed does. Its bare levels, the dipole and the work may therefore be far from a real surface's, and so may the line-up where the crystals hardly bond."]}, "run_times": ["structure search with the learned potential PET-MAD and D3 (272 atoms): 1,094 s on 16 vCPUs (AMD EPYC).", "r²SCAN+rVV10 potentials and edges of a bulk crystal in our DFT code, 2 runs (12 to 32 atoms): 10 to 11 s each on 16 vCPUs (AMD EPYC, Intel Xeon).", "HSE06 band edges of a bulk crystal in our DFT code, 2 runs (12 to 32 atoms): 13 to 22 s each on 16 vCPUs (Intel Xeon).", "r²SCAN+rVV10 relaxation of a slab in our DFT code, 7 runs (128 to 272 atoms): 141 to 1,154 s each on 16 vCPUs (AMD EPYC, Intel Xeon).", "r²SCAN+rVV10 single point of a slab in our DFT code, 7 runs (128 to 272 atoms): 40 to 337 s each on 16 vCPUs (Intel Xeon)."]}